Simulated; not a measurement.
{"property": "nucleation of a metal on a surface: a small cluster, flat against heaped", "metal": "W", "atoms": 6, "substrate": "hydroxylated monoclinic HfO₂(-111), with 2.3 terminal OH and 2.3 bridging OH per nm²", "series": ["W clusters on hydroxylated monoclinic HfO₂(-111), with 2.3 terminal OH and 2.3 bridging OH per nm², by the number of atoms", "Clusters of 6 atoms on hydroxylated monoclinic HfO₂(-111), with 2.3 terminal OH and 2.3 bridging OH per nm², by the metal", "Clusters of 6 W atoms, by the substrate"], "slab": "The slab was cut from the bulk crystal, with 3 trilayers, of which the lowest is held. Water was split on it, at places that were sought with the learned potential PET-MAD and ranked in r²SCAN+rVV10. Its back has the same ending, which is held too. Its cell has 126 atoms. A terminal OH can lean over to bridge two Hf at almost no change of energy, so an adsorbate can move it. On the like face of ZrO₂ every OH is bridging.", "method": "Plane-wave PAW DFT, with a dipole correction, a 2×2 k-mesh and 0.03 eV of Gaussian smearing, from which the energies are extrapolated to none. r²SCAN+rVV10 (cutoff 570 eV) chose the structures. PBEsol (510 eV) and rev-vdW-DF2 (510 eV) relaxed those again wherever they give a value, with no wider search. All are on r²SCAN+rVV10's lattice. HSE06+D3(BJ) (510 eV) gives single points on r²SCAN+rVV10's structures. In the DFT code each final energy had a search for lower electronic states with collinear spins, which doesn't try every magnetic order. There is no spin–orbit, zero-point or thermal term, and no vibrations were calculated. The free atom is in each method's lowest state, which needn't be the real atom's.", "search": "The learned potentials PET-MAD-S v1.6.0 and PET-OMat-S v1.0.0 (with D3) and a third one relaxed 550 random, grown and altered starts, and any that split or came within 4.3 Å of its periodic image was dropped. r²SCAN+rVV10 at 450 eV on a 1×1 k-mesh shifted off Γ began to relax 28 of their low structures, and went on with 9, of which 4 had the full settings. A potential also chose some of the relaxations' steps, but every structure here ends on DFT's own forces (at most 0.06 eV/Å, or 0.08 in the other relaxed methods).", "definitions": "A cluster is heaped if an atom sits on top of others, or stands over 1.2 Å above one and clearly further from the slab, so an upright one counts. Any other is called flat, and can be tilted, puckered or even three-dimensional. Either may be a saddle. One under which a bond of the slab has parted counts apart, as reacted. Reactions, alloying and defects weren't searched for. But for their difference, the energies are of the lower of flat and heaped, and a positive binding is a gain.", "known_errors": "This method missed our own marks against measurements. In r²SCAN+rVV10, dimers' binding on metals had a median error of 47% (0.09 eV; always guessing the measured median gives 34%), too strong in 6 of 14, with the right sign in 10 of 11 changes over 0.1 eV. Lone atoms' binding, nearly all on metals, had a median error of 26% (0.53 eV; always guessing the measured median gives 15%), too strong in 21 of 26, with the right sign in 48 of 62 changes over 0.1 eV. Whether the flat cluster of six is the lower gave the observed wetting in 50 of 59 pairs, and wrongly said 'wets' in 9 and 'does not wet' in 0, while guessing that metals alone are wetted gets 50. No nitride, silica or passivated face was among these. A search of twice the effort from another seed, on 25 random pairs of this sort, ended over 0.1 eV lower for 8 of 129 structures and as much higher for 1 (by at most 1.2 eV, or 11% of that one's binding against free atoms). It found 6 forms that the first hadn't, and missed 3. With a denser mesh (and a metal one layer thicker) or a wider sheet, the binding per atom of 12 clusters of four against free atoms moved by at most 0.09 eV (2%). Heaped less flat moved by at most 0.11 eV (10% of its mean size), but for one case whose new search missed the lowest heap, by 2.0 eV.", "doubts": ["Some of these results are doubtful; see the notes after them."], "note": "Its flat form's atoms differ in height by 0.9 Å, so that form isn't a level layer.", "energies_eV": {"heaped less flat, for the whole cluster (positive if flat is lower)": {"r²SCAN+rVV10": -2.9, "PBEsol": -3.01, "rev-vdW-DF2": -2.79, "HSE06+D3(BJ)": -2.73}, "binding per atom, against lone adatoms": {"r²SCAN+rVV10": 2.94, "PBEsol": 3.28, "rev-vdW-DF2": 3.2, "HSE06+D3(BJ)": 2.82}, "binding of the last atom, against a lone adatom": {"r²SCAN+rVV10": 3.8, "rev-vdW-DF2": 3.98}, "energy per atom over the bulk metal": {"r²SCAN+rVV10": 3.04, "PBEsol": 2.97, "rev-vdW-DF2": 2.84}, "binding per atom, against free atoms": {"r²SCAN+rVV10": 5.31, "PBEsol": 6.17, "rev-vdW-DF2": 5.89, "HSE06+D3(BJ)": 5.16}, "binding against two clusters, of 4 and 2 atoms": {"r²SCAN+rVV10": 5.08, "rev-vdW-DF2": 5.31, "HSE06+D3(BJ)": 5.02}, "binding against two clusters, of 3 and 3 atoms": {"r²SCAN+rVV10": 5.52, "rev-vdW-DF2": 5.6}}, "agreement_on_the_sign": {"heaped less flat, for the whole cluster (positive if flat is lower)": "all 4 methods agree", "binding per atom, against lone adatoms": "all 4 methods agree"}, "reacted_over_the_lowest_intact_in_r²SCAN+rVV10_eV": -1.48, "structures_in_r²SCAN+rVV10": {"surface_cell_ang": [[11.87, 0.0], [-4.94, 11.03]], "flat": {"shape": "planar", "raised_atoms": 0, "distances_between_neighbours_ang": [2.23, 2.27, 2.31, 2.39, 2.52, 2.61, 2.79, 2.8, 3.06], "each_atom's_nearest_in_the_slab_ang": ["O 2.15, O 2.15", "O 2.12", "Hf 2.93, H 3.03, O 3.17", "O 2.37", "O 2.00", "O 2.18, H 2.45"], "heights_over_the_clean_slab's_highest_atom_but_H_ang": [0.7, 1.08, 1.54, 1.31, 0.62, 0.92], "largest_move_of_a_slab_atom_but_H_ang": 1.07, "bader_charge_e": 0.84, "atoms'_Hirshfeld_moments_muB": [0.8, 0.7, 0.0, -0.6, 0.4, 0.5], "moment_of_the_cell_muB": 2.0, "highest_filled_and_lowest_empty_level_on_the_mesh_from_the_vacuum_eV": [-4.02, -3.39], "binding_within_the_cluster_lifted_off_and_frozen_eV": 20.18, "binding_of_that_frozen_cluster_to_the_slab_eV": 8.8, "distance_to_its_periodic_image_ang": 6.5, "atoms_from_its_middle_ang": ["W -0.38 2.32 -0.33", "W 1.55 0.32 0.06", "W 0.00 -2.28 0.51", "W 1.78 2.61 0.28", "W -0.87 -0.24 -0.41", "W -2.09 -2.73 -0.11"], "nearest_slab_atoms_ang": ["O -0.86 -0.60 -2.37", "O 3.21 -0.59 -0.88", "O -1.98 3.63 -0.93", "O -0.09 2.98 -2.36", "O -2.82 -4.66 -0.81", "O 2.57 3.92 -1.53", "H -2.01 -5.14 -0.57", "H 4.07 -0.52 -0.45", "H -3.60 -0.32 -0.87", "H -2.70 3.88 -0.35", "H 3.07 4.68 -1.16", "Hf 0.14 -2.58 -2.40", "H 2.52 -2.83 -1.07", "Hf 0.45 0.92 -2.91", "O -3.70 0.27 -1.66", "Hf -2.72 -4.02 -2.91", "O 2.03 -3.44 -1.63", "O 1.52 -0.95 -2.90", "O -0.67 -4.58 -2.45", "O 2.43 1.47 -2.98", "Hf -2.15 3.32 -3.04"]}, "heaped": {"shape": "three-dimensional", "raised_atoms": 2, "distances_between_neighbours_ang": [2.32, 2.38, 2.39, 2.43, 2.43, 2.47, 2.49, 2.6, 2.74, 2.78, 2.92, 2.94], "each_atom's_nearest_in_the_slab_ang": ["O 2.15", "O 2.09, O 2.17", "O 4.17", "O 2.08", "O 2.23", "H 3.11"], "heights_over_the_clean_slab's_highest_atom_but_H_ang": [0.79, 0.66, 2.82, 0.7, 1.28, 2.47], "largest_move_of_a_slab_atom_but_H_ang": 1.57, "bader_charge_e": 0.96, "atoms'_Hirshfeld_moments_muB": [0.4, 0.0, 0.2, 0.1, 0.5, 0.1], "moment_of_the_cell_muB": 2.0, "highest_filled_and_lowest_empty_level_on_the_mesh_from_the_vacuum_eV": [-3.46, -2.8], "binding_within_the_cluster_lifted_off_and_frozen_eV": 23.86, "binding_of_that_frozen_cluster_to_the_slab_eV": 8.02, "distance_to_its_periodic_image_ang": 8.8, "atoms_from_its_middle_ang": ["W -0.70 -1.71 -0.66", "W -0.85 1.03 -0.79", "W 0.56 -0.02 1.37", "W 1.51 -0.72 -0.75", "W 1.25 1.81 -0.18", "W -1.77 -0.38 1.01"], "nearest_slab_atoms_ang": ["O 3.02 -2.02 -1.35", "O -2.26 2.35 -1.57", "O -1.41 -2.56 -2.50", "O -0.59 1.17 -2.94", "O 2.35 2.37 -2.03", "O 1.96 -0.28 -3.13", "H 2.88 3.22 -1.75", "H -2.80 2.92 -1.02", "H 3.78 -2.31 -0.83", "Hf -0.11 -0.85 -3.24", "H -3.62 -1.11 -1.37", "Hf 0.42 3.14 -2.97", "O 1.08 -2.71 -3.31", "Hf -2.60 1.60 -3.54"]}, "reacted": {"shape": "three-dimensional", "distances_between_neighbours_ang": [2.34, 2.39, 2.4, 2.45, 2.45, 2.48, 2.51, 2.54, 2.54, 2.84, 2.89, 2.95], "each_atom's_nearest_in_the_slab_ang": ["H 1.95, O 2.18", "O 1.92", "H 3.16", "O 2.08", "O 2.22", "H 1.89"], "heights_over_the_clean_slab's_highest_atom_but_H_ang": [0.91, 0.84, 2.93, 0.7, 1.24, 2.85], "slab_bonds_parted": {"H–O": 1}, "largest_move_of_a_slab_atom_but_H_ang": 1.31, "bader_charge_e": 1.61, "atoms'_Hirshfeld_moments_muB": [0.0, 0.0, 0.0, 0.0, 0.0, 0.0], "moment_of_the_cell_muB": 0.0, "highest_filled_and_lowest_empty_level_on_the_mesh_from_the_vacuum_eV": [-3.53, -2.97], "distance_to_its_periodic_image_ang": 9.0, "atoms_from_its_middle_ang": ["W -0.78 -1.54 -0.67", "W -0.97 0.95 -0.74", "W 0.66 -0.06 1.35", "W 1.49 -0.66 -0.88", "W 1.25 1.75 -0.33", "W -1.65 -0.45 1.27"], "nearest_slab_atoms_ang": ["H -1.53 -2.31 0.96", "O -2.21 2.09 -1.67", "O 3.12 -1.81 -1.45", "O -1.33 -2.60 -2.50", "O 2.38 2.37 -2.14", "O 2.03 -0.26 -3.24", "H 2.92 3.21 -1.86", "O -0.36 1.16 -3.39", "H 3.67 -2.34 -0.86", "Hf -0.05 -0.82 -3.41", "H -3.55 -1.01 -1.53", "Hf 0.49 3.09 -3.15", "O 1.15 -2.70 -3.39", "Hf -2.47 1.59 -3.56"]}}, "states_in_HSE06+D3(BJ)": {"flat": {"moment_of_the_cell_muB": 2.0, "highest_filled_and_lowest_empty_level_on_the_mesh_from_the_vacuum_eV": [-4.16, -3.12]}, "heaped": {"moment_of_the_cell_muB": 2.0, "highest_filled_and_lowest_empty_level_on_the_mesh_from_the_vacuum_eV": [-3.52, -2.48]}, "clean slab": {"band_edges_from_the_vacuum_on_a_2x2_mesh_through_Gamma_eV": [-7.74, -1.76]}, "D3's_part_of_heaped_less_flat_which_can_jump_with_coordination_eV": 0.35}, "lone_adatom": {"binding_against_the_free_atom_eV": {"r²SCAN+rVV10": 2.37, "PBEsol": 2.89, "rev-vdW-DF2": 2.69, "HSE06+D3(BJ)": 2.33}, "in_r²SCAN+rVV10": {"each_atom's_nearest_in_the_slab_ang": ["O 2.07, O 2.08, O 2.20"], "heights_over_the_clean_slab's_highest_atom_but_H_ang": [0.13], "largest_move_of_a_slab_atom_but_H_ang": 0.37, "bader_charge_e": 0.51, "atoms'_Hirshfeld_moments_muB": [1.7], "moment_of_the_cell_muB": 2.0, "highest_filled_and_lowest_empty_level_on_the_mesh_from_the_vacuum_eV": [-3.75, -2.5]}}, "free_atom's_unpaired_electrons": {"r²SCAN+rVV10": 6.0, "PBEsol": 6.0, "rev-vdW-DF2": 6.0, "HSE06+D3(BJ)": 6.0}, "bulk_metal_cohesive_energy_eV": {"r²SCAN+rVV10": 8.35, "PBEsol": 9.14, "rev-vdW-DF2": 8.73}, "clean_slab_in_r²SCAN+rVV10": {"band_edges_from_the_vacuum_on_a_2x2_mesh_through_Gamma_eV": [-7.01, -2.15]}, "other_runs": "Those of the lone adatom, the clean slab and the other references are in this pair's record of two atoms, and each smaller cluster's in its own.", "notes_on_the_results": {"doubts": ["With 1, 2, 3, 4, 5 and 6 W a reacted structure lies lower in r²SCAN+rVV10, so the intact ones that the energies use are only metastable.", "1 of the promising structures' relaxations didn't converge, and could have ended lower.", "The program questioned the state or energy of the flat cluster in rev-vdW-DF2 (unconfirmed_state), the flat cluster in HSE06+D3(BJ) (dispersion_reference_change) and the heaped cluster in HSE06+D3(BJ) (dispersion_reference_change)."]}, "run_times": ["relaxations with a learned potential, and not DFT, 5 runs (132 atoms): 1 to 24 s each on one shared H100.", "search for a cluster's structures on the learned potential PET-MAD-S v1.6.0 (132 atoms): 1,239 s on 8 vCPUs (AMD EPYC).", "search for a cluster's structures on the learned potential PET-OMat-S v1.0.0 (132 atoms): 1,842 s on 8 vCPUs (AMD EPYC).", "r²SCAN+rVV10 points of a first look at a cluster, in the DFT code, 6 runs (132 atoms): 778 to 4,291 s each on 8 vCPUs (AMD EPYC 9755, Intel Xeon).", "r²SCAN+rVV10 points of a first look at a cluster (first steps chosen on PET-OMat-S v1.0.0, corrected to them), in the DFT code, 8 runs (132 atoms): 979 to 4,063 s each on 8 vCPUs (AMD EPYC, AMD EPYC 9755, Intel Xeon).", "r²SCAN+rVV10 points of a first look at a cluster, in the DFT code, 6 runs (132 atoms): 371 to 781 s each on 16 vCPUs (AMD EPYC, AMD EPYC 9755, Intel Xeon 6975P-C).", "r²SCAN+rVV10 points of a first look at a cluster (first steps chosen on PET-MAD-S v1.6.0, corrected to them), in the DFT code, 5 runs (132 atoms): 1,638 to 3,322 s each on 8 vCPUs (AMD EPYC 9755, Intel Xeon).", "r²SCAN+rVV10 points of a first look at a cluster (first steps chosen on PET-OMat-S v1.0.0, corrected to them), in the DFT code, 2 runs (132 atoms): 660 to 977 s each on 16 vCPUs (AMD EPYC, Intel Xeon 6975P-C).", "r²SCAN+rVV10 points of a first look at a cluster (first steps chosen on PET-MAD-S v1.6.0, corrected to them), in the DFT code (132 atoms): 709 s on 16 vCPUs (AMD EPYC).", "r²SCAN+rVV10 points that relax a cluster (first steps chosen on PET-MAD-S v1.6.0, corrected to them), in the DFT code, 3 runs (132 atoms): 724 to 1,479 s each on 8 vCPUs (AMD EPYC, AMD EPYC 9755).", "r²SCAN+rVV10 points that relax a cluster (first steps chosen on PET-OMat-S v1.0.0, corrected to them), in the DFT code, 2 runs (132 atoms): 790 to 2,063 s each on 8 vCPUs (AMD EPYC).", "r²SCAN+rVV10 points that relax a cluster, in the DFT code, 4 runs (132 atoms): 588 to 1,239 s each on 8 vCPUs (AMD EPYC, AMD EPYC 9755).", "r²SCAN+rVV10 points that relax a cluster, with the search for lower states (first steps chosen on PET-MAD-S v1.6.0, corrected to them), in the DFT code (132 atoms): 6,930 s on 16 vCPUs (Intel Xeon 6975P-C).", "r²SCAN+rVV10 points that relax a cluster, with the search for lower states, in the DFT code, 4 runs (132 atoms): 4,452 to 12,008 s each on 16 vCPUs (AMD EPYC, AMD EPYC 9755, Intel Xeon).", "PBEsol points that relax a cluster, with the search for lower states (first steps chosen on PET-MAD-S v1.6.0, corrected to them), in the DFT code (132 atoms): 2,205 s on 16 vCPUs (AMD EPYC).", "rev-vdW-DF2 points that relax a cluster, with the search for lower states (first steps chosen on PET-MAD-S v1.6.0, corrected to them), in the DFT code (132 atoms): 3,286 s on 16 vCPUs (AMD EPYC).", "HSE06+D3(BJ) single point of a cluster on its slab, with the search for lower states, in the DFT code, 2 runs (132 atoms): 223 to 301 s each on one H100.", "r²SCAN+rVV10 single points of a cluster lifted off its slab, with the search for lower states, in the DFT code, 2 runs (6 atoms): 1,013 to 1,390 s each on 8 vCPUs (Intel Xeon).", "PBEsol points that relax a cluster, with the search for lower states, in the DFT code (132 atoms): 1,358 s on 16 vCPUs (AMD EPYC).", "rev-vdW-DF2 points that relax a cluster, with the search for lower states, in the DFT code (132 atoms): 2,657 s on 16 vCPUs (Intel Xeon)."]}